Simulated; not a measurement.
{"series": "A film of wurtzite Al₀.₆₇Sc₀.₃₃N (0001), 8 cation planes thick, at the polar bulk's lattice, between two like electrodes, polarised upwards, with one added H atom in the layer of cation plane 2", "what_changes": "both electrodes", "about": "These values are gathered from the members' own records, and the series may have further members that aren't given here. A pair of members is compared in the methods that have both. The methods disagree on it if two put it in opposite orders, each by more than any stated margin, and it's otherwise too close to tell if one is within that margin. Signs are counted likewise. A percentage is null where the mean size is within the margin. Agreement between methods doesn't show that they're right.", "quantities": [{"quantity": "the energy to make the defect, in eV, against half of H₂", "methods_and_checks": ["Each is a shorted, periodic stack at 0 K, relaxed in r²SCAN+rVV10 in VASP from one domain, with interfaces that the learned potential PET-MAD proposed. The other methods are single points on that structure. The electrodes are strained onto the film, by amounts and in cells that can differ between members. An alloy is one ordered arrangement. A stack with an electrode of pure Fe, Co or Ni has collinear spin, and any other has no spin, even if it's magnetic. A defect can trade electrons with the electrodes, and a charged one is then a sheet of charge, which can cost more than a dilute one would. These energies have no measured values to be checked against. Faces of nearly the same energy can have very different barriers, and the search can miss a lower one. Between HfO₂, Hf₀.₅Zr₀.₅O₂ and ZrO₂ on one electrode, beyond the usual shift between those films, 30% of the barriers differed by over 0.25 eV (14% of their mean), and the worst by 2.5 eV, which can reverse the change on switching. So such a difference may come from the face that was found, and not from the film or electrode."], "members": [{"member": "Pt(111)", "note": "There is one in 55 Å², and the atom is 1.4 Å above the bottom cation plane. Its cell has 55 Å², with an electrode strained by up to 2%.", "r²SCAN+rVV10": 0.24, "PBEsol": 0.17, "LDA": 0.09, "RPBE": 0.29}, {"member": "Ti-ended TiN(111)", "note": "There is one in 55 Å², and the atom is 3.2 Å above the bottom cation plane. Its cell has 55 Å², with an electrode strained by up to 6%.", "r²SCAN+rVV10": 1.33, "PBEsol": 1.18, "LDA": 1.05, "RPBE": 1.51}], "agreement": {"margin": 0.05, "all methods": {"on_each_member's_sign": {"agree": 2, "disagree": 0}, "on_each_pair's_order": {"agree": 1, "disagree": 0}}, "PBEsol against r²SCAN+rVV10": {"on_each_member's_sign": {"agree": 2, "disagree": 0}, "on_each_pair's_order": {"agree": 1, "disagree": 0}, "mean_difference": -0.11, "mean_absolute_difference_as_percent_of_the_mean_size": 14.0, "mean_absolute_difference_in_changes_between_members_as_percent_of_their_mean_size": 7.3}, "LDA against r²SCAN+rVV10": {"on_each_member's_sign": {"agree": 2, "disagree": 0}, "on_each_pair's_order": {"agree": 1, "disagree": 0}, "mean_difference": -0.215, "mean_absolute_difference_as_percent_of_the_mean_size": 27.4, "mean_absolute_difference_in_changes_between_members_as_percent_of_their_mean_size": 11.9}, "RPBE against r²SCAN+rVV10": {"on_each_member's_sign": {"agree": 2, "disagree": 0}, "on_each_pair's_order": {"agree": 1, "disagree": 0}, "mean_difference": 0.115, "mean_absolute_difference_as_percent_of_the_mean_size": 14.6, "mean_absolute_difference_in_changes_between_members_as_percent_of_their_mean_size": 11.9}}}]}